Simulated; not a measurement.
{"material": "Pnnm FeP₂(101) on Pca2₁ Bi₂WO₆(010)", "family": "junctions of semiconductors and insulators", "design": {"substrate": "Bi2WO6", "film": "FeP2", "fit": 1}, "method": "Our DFT code. r²SCAN+rVV10 with PAW at 480 eV and a dipole correction, on two stoichiometric slabs that meet at one interface, in vacuum. A metal's slab is about 12 Å thick, and another's about 18 to 22 Å, or less in the densest crystals. The learned potential PET-MAD, with D3, thins the strained film, relaxes each slab's far face, and searches the placings of a few stored endings. It moves a magnetic metal, and some other magnets, only as a whole, and those thin as a usual metal does. For up to three pairs of endings, DFT then relaxes up to 6 Å on each side of the interface, with the rest of the film rigid, and the same atoms of each slab alone. The values are those of the pair with the highest work of separation less the cost of its two cuts, which is the potential's less what the bare slabs gain in DFT. Band edges are the unstrained bulk crystals' in HSE06, plus spin–orbit shifts from r²SCAN in VASP where an element is as heavy as Cu (in a magnet, only with Se, Br, Te or I). They are lined up by the atoms' potentials in each slab's middle, and followed to the interface along any field there. Where a metal's carriers enter r²SCAN's own bands, they are read just behind the relaxed atoms. The crystals were relaxed once beforehand in VASP's r²SCAN+rVV10, and PET-MAD ranked their faces.", "check_against_measurements": {"summary": "The valence offsets were compared with published measurements on 103 pairs, whatever face was measured, and the conduction offsets on 40, many of them derived from measured gaps. They were 0.91 and 0.93 eV off (root mean square). Half of the valence offsets were within 0.38 eV, but 19 missed by over 1 eV, and the worst by 3.9 eV. Sorted afterwards, those with a face that is said to be made neutral by a partly filled plane, or with a warning of a field, did no better than predicting no change, and those with a gap of over 6 eV were about 1.2 eV off. The work and the dipole are unchecked. About a fifth of the library was added after this comparison: most of its magnets, ordered alloys and semimetals, every crystal of over 24 atoms, and those with Pr, Nd or a noble gas.", "properties": {"valence offset": {"bar": "missed, with a mean error in a change of 0.92 eV, against a bar of 0.35 and 1.76 for predicting no change", "least_change_taken_as_resolved": "0.95 eV"}, "conduction offset": {"bar": "missed, with a mean error in a change of 0.70 eV, against a bar of 0.35 and 1.42 for predicting no change", "least_change_taken_as_resolved": "0.95 eV"}}}, "no_result": "The band edges of bulk Bi₂WO₆ couldn't be calculated, so no DFT was run on the interface. The electrons did not reach self-consistency.", "run_times": ["structure search with the learned potential PET-MAD and D3 (132 atoms): 441 s on 16 vCPUs (AMD EPYC).", "r²SCAN+rVV10 potentials and edges of a bulk crystal in our DFT code, 2 runs (6 to 36 atoms): 7 to 12 s each on 16 vCPUs (AMD EPYC).", "HSE06 band edges of a bulk crystal in our DFT code (36 atoms): 23 s on 60 vCPUs (AMD EPYC).", "a step, with no result: 843 s on 16 vCPUs (AMD EPYC).", "HSE06 band edges of a bulk crystal in our DFT code (6 atoms): 6 s on 16 vCPUs (AMD EPYC)."]}